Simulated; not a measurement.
{"property": "cleavage with guests", "host": "Cu", "host_structure": "fcc", "plane": "(1 1 1)", "guest": "Bi on Cu sites", "coverage": "9.04 per nm², which is 1 in 2 of the plane's own cells", "series": ["The cleavage of fcc Cu on (1 1 1), with guests on Cu sites, 1 in 2 cells", "The cleavage of fcc Cu on (1 1 1), with Bi on Cu sites"], "definition": "The guests lie in an ordered sheet at the cut. The work of separation is the energy to part the crystal at a cut, per unit area, and so is the sum of the two new faces' energies. The rigid one moves the two sides apart with no atom relaxed, and the traction is its slope with the opening. The relaxed work's change for each guest is the guest's energy on the new face less that in the crystal, which is the segregation energy in Rice and Wang's theory of embrittlement. A negative one weakens the crystal. The number of guests is fixed, as in a fast fracture, and every cell is neutral. The relaxed work takes them from their lowest form in the crystal to their lowest on a face, and the rigid one parts the crystal as it has relaxed around them. The rigid values are those of one cut. The cut one layer further along, or one that leaves the guests on the other half, can be weaker. Other defects of the same atoms in the crystal, such as an interstitial guest beside a vacancy, weren't searched, and may be lower. The z axis is the plane's normal, so a slab's upper face is (1 1 1).", "method": "r²SCAN in VASP 6.6.1 (a patched build), on 14 sites that are 14.4 Å thick, in a cell of 2.53 × 4.38 Å, with about 12.5 Å of vacuum once they're apart. The learned potential PET-MAD ranked the plane's cuts, of which r²SCAN's lowest was taken, and searched the clean faces for a reconstruction in this cell. It then relaxed the guest from the faces' outermost Cu sites, and from each sort of Cu site in the crystal, in 22 relaxations. r²SCAN relaxed the lowest forms, and every value and structure here is DFT's. In the crystal the plane's lattice and the cell's lean were held, and its height relaxed on the coarser mesh, so the traction at no opening isn't quite zero. The guest was given no moment of its own in its relaxations. Proposed forms in which a layer peels off, or a whole dense plane of a clean face slides onto other sites, were left out, since in a metastable crystal they begin another phase. The slab's middle, with 2 of its atoms, was held as in the crystal. The rest was relaxed on 72 k-points, and the energy is on 216 k-points, with Methfessel–Paxton smearing of 0.3 eV and, where its faces differ, a dipole correction. A relaxation had that only if the slab has a gap and its two vacuum levels differ by over 1 eV. The closed cell has the same points in the plane, and its cut was opened by lengthening its third vector, with fewer points along that as it opens, which can move the curve's tail by up to 3% of the work. All values are from plane waves to 600 eV and the PAW datasets Cu_GW and Bi_d_GW. Stresses were corrected for the basis's Pulay stress. The clean cells were run without spin. PBEsol, RPBE and r²SCAN+rVV10 repeated the key energies, and the traction at r²SCAN's peak, as single points on its structures, strained to their own lattices, but for r²SCAN+rVV10, which is on r²SCAN's. The other functionals had the starting moments of r²SCAN's magnetic states, and tried no others. Bader's charges are from critic2. Neighbours are listed out to 3.08 Å, or to 1.22 times the nearest one's distance if that is more, and gaps are those on the k-mesh. There is no spin–orbit coupling, zero-point motion or temperature.", "known_errors": "On the cases calculated so far, the main method missed its check against published measurements, most of them taken from abstracts or at second hand: against solutes' measured enthalpies of segregation to elements' surfaces, the sign was right in 63 of 69. The size was off by 85% (0.33 eV) at the median of 30, and typically 1.7 times the measured one, and the order was right in 87% of the pairs whose measurements differ by over 30%. In a few tests, a finer k-mesh, a thicker slab or single points in a second code, our DFT code, moved a guest's change in the relaxed work by about 0.01 eV, or under 1% of its cell's work. A harder search of 9 random cases moved none by over 0.01 eV. Those forms are included, but a face, or a guest on a site, may have a lower one too. The changes in the rigid work and the traction depend far more on the guest's form, and on how it lies to the cut: with N in AlN, two equally low forms give the first as 0.0 and −1.0 eV. ", "doubts": ["Some of these results are doubtful; see the notes after them."], "change_in_the_relaxed_work_eV_per_guest": {"r2SCAN": -1.51, "PBEsol": -1.49, "RPBE": -1.2, "r2SCAN+rVV10": -1.6}, "agreement_on_that_change": "The methods agree on the sign. They span 0.4 eV, or 28% of their mean size.", "change_in_the_relaxed_work_percent": {"r2SCAN": -69.6, "PBEsol": -66.0, "RPBE": -73.9, "r2SCAN+rVV10": -62.2}, "change_in_the_rigid_work_eV_per_guest": {"r2SCAN": -1.51, "PBEsol": -1.49, "RPBE": -1.2, "r2SCAN+rVV10": -1.6}, "change_in_the_peak_traction_percent": {"r2SCAN": -72.6, "PBEsol": -67.7, "RPBE": -71.9, "r2SCAN+rVV10": -69.0}, "agreement_on_the_traction's_change": "The methods agree on the sign. They span 4.9 percentage points, or 7% of their mean size.", "relaxed_work_of_separation_J_per_m2": {"with_guests": {"r2SCAN": 0.957, "PBEsol": 1.118, "RPBE": 0.581, "r2SCAN+rVV10": 1.407}, "clean": {"r2SCAN": 3.14, "PBEsol": 3.29, "RPBE": 2.23, "r2SCAN+rVV10": 3.73}}, "peak_traction_GPa": {"with_guests": {"r2SCAN": 6.08, "PBEsol": 7.62, "RPBE": 4.86, "r2SCAN+rVV10": 7.48}, "clean": {"r2SCAN": 22.2, "PBEsol": 23.6, "RPBE": 17.3, "r2SCAN+rVV10": 24.1}}, "cut": {"bonds_broken_in_the_cell": "6 Cu–Cu of 2.53 Å", "outermost_atoms": "2 Cu on both faces", "gap_between_its_atomic_planes_ang": 2.06}, "perfect_crystal_r2SCAN": {"space_group": "Fm-3m (225)", "conventional_cell_to_which_the_indices_refer": {"a_ang": 3.573}, "atoms": [{"element": "Cu", "neighbours_ang": "12 Cu at 2.527", "bader_charge_e": 0.0}]}, "guest_in_the_crystal_r2SCAN": {"distance_from_the_cut's_middle_ang": 0.55, "neighbours_ang": "2 Bi at 2.527, 2 Cu at 2.907, 4 Cu at 2.942, 1 Cu at 3.011", "bader_charge_e": 0.13, "expansion_along_the_normal_on_the_coarser_mesh_ang": 1.86, "starts_on_the_coarser_mesh": [{"start": "one of the search's", "energy_eV": 1.07, "distance_from_the_cut's_middle_ang": 1.28, "neighbours_ang": "4 Cu at 2.527, 2 Bi at 2.527, 2 Cu at 2.914, 4 Cu at 2.984"}, {"start": "one of the search's", "ended": "as the one given"}], "structure": {"cell_ang": [[2.527, 0.0, 0.0], [0.0, 4.376, 0.0], [-1.263, 0.729, 16.297]], "atoms_ang": ["Cu 1.247 0.707 1.862", "Cu 2.510 1.439 3.907", "Cu 3.774 2.179 5.965", "Cu 5.037 2.914 8.026", "Cu 6.300 3.658 10.067", "Cu 7.564 4.400 12.137", "Cu 2.510 2.890 1.875", "Cu 3.774 3.629 3.923", "Cu 5.037 4.366 5.966", "Cu 6.300 5.104 8.018", "Cu 7.564 5.838 10.082", "Cu 8.827 6.576 12.123", "Cu 10.091 7.326 14.112", "Bi 8.827 5.162 15.586"]}}, "guest_on_a_face_r2SCAN": {"face": "upper", "height_over_the_host's_outermost_atom_ang": 1.42, "neighbours_ang": "2 Bi at 2.527, 2 Cu at 2.894, 2 Cu at 2.906", "bader_charge_e": 0.05, "work_function_eV": {"upper_face": 3.87, "lower_face": 4.84}, "starts_on_the_coarser_mesh": [{"start": "one of the search's", "ended": "as the one given"}], "structure": {"cell_ang": [[2.527, 0.0, 0.0], [0.0, 4.376, 0.0], [0.0, 0.0, 24.9]], "atoms_ang": ["Cu 1.263 0.719 6.293", "Cu 2.527 1.451 8.338", "Cu 3.790 2.187 10.385", "Cu 5.053 2.918 12.439", "Cu 6.317 3.654 14.487", "Cu 7.580 4.384 16.567", "Cu 2.527 2.910 6.298", "Cu 3.790 3.641 8.336", "Cu 5.053 4.371 10.388", "Cu 6.317 5.106 12.439", "Cu 7.580 5.826 14.499", "Cu 8.843 6.569 16.522", "Cu 10.107 7.273 18.538", "Bi 8.843 5.092 19.961"]}}, "clean_slab_r2SCAN": {"work_function_eV": 4.84, "largest_move_from_the_crystal's_sites_ang": 0.03}, "rigid_opening_with_guests_r2SCAN": {"columns": ["opening_ang", "energy_J_per_m2", "traction_GPa"], "rows": ["0 | 0.0 | -0.68", "0.25 | 0.063 | 4.76", "0.45 | 0.173 | 6.08", "0.51 | 0.209 | 6.07", "0.65 | 0.295 | 5.94", "0.9 | 0.44 | 5.34", "1.4 | 0.657 | 3.3", "2.2 | 0.834 | 1.38", "apart | 0.959 | –"]}, "rigid_opening_clean_r2SCAN": {"columns": ["opening_ang", "energy_J_per_m2", "traction_GPa"], "rows": ["0 | 0.0 | -0.06", "0.25 | 0.278 | 18.6", "0.45 | 0.699 | 22.2", "0.65 | 1.139 | 21.2", "0.9 | 1.627 | 17.7", "1.4 | 2.323 | 10.6", "2.2 | 2.87 | 4.18", "apart | 3.151 | –"]}, "notes_on_the_results": {"doubts": ["The guests by themselves part the crystal by 1.9 Å, so the work is only what is left of it. A work under about 0.02 J/m², or a traction under about 0.5 GPa, is within its error of zero."]}, "run_times": ["r²SCAN relaxation of the crystal, in VASP (1 atoms): 227 s on 16 vCPUs (AMD EPYC).", "a search of cuts and their faces on the learned potential PET-MAD (7 atoms): 66 s on 16 vCPUs (Intel Xeon).", "r²SCAN relaxation of a slab, in VASP, 3 runs (7 to 14 atoms): 104 to 707 s each on 16 vCPUs (AMD EPYC).", "r²SCAN relaxation of a slab, from a shake, in VASP, 2 runs (7 to 14 atoms): 236 to 583 s each on 16 vCPUs (AMD EPYC).", "a search of faces in a wider cell on the learned potential PET-MAD (14 atoms): 86 s on 16 vCPUs (Intel Xeon).", "a search of a guest's sites on the learned potential PET-MAD (14 atoms): 117 s on 16 vCPUs (AMD EPYC).", "r²SCAN single point of the closed cell, in VASP, 3 runs (14 atoms): 194 to 964 s each on 16 vCPUs (AMD EPYC, Intel Xeon).", "r²SCAN single point of a slab, in VASP, 4 runs (14 atoms): 436 to 850 s each on 16 vCPUs (AMD EPYC, Intel Xeon).", "r²SCAN single point of a partly opened cut, in VASP, 13 runs (14 atoms): 464 to 963 s each on 16 vCPUs (AMD EPYC, Intel Xeon).", "PBEsol relaxation of the crystal, in VASP (1 atoms): 38 s on 16 vCPUs (AMD EPYC).", "PBEsol single point of the closed cell, in VASP, 2 runs (14 atoms): 347 to 401 s each on 16 vCPUs (AMD EPYC, Intel Xeon).", "PBEsol single point of a slab, in VASP, 4 runs (14 atoms): 232 to 569 s each on 16 vCPUs (AMD EPYC, Intel Xeon).", "PBEsol single point of a partly opened cut, in VASP, 2 runs (14 atoms): 470 to 693 s each on 16 vCPUs (AMD EPYC).", "RPBE relaxation of the crystal, in VASP (1 atoms): 43 s on 16 vCPUs (AMD EPYC).", "RPBE single point of the closed cell, in VASP, 2 runs (14 atoms): 422 to 603 s each on 16 vCPUs (AMD EPYC, Intel Xeon).", "RPBE single point of a slab, in VASP, 4 runs (14 atoms): 296 to 544 s each on 16 vCPUs (AMD EPYC, Intel Xeon).", "RPBE single point of a partly opened cut, in VASP, 2 runs (14 atoms): 465 to 707 s each on 16 vCPUs (AMD EPYC).", "r²SCAN+rVV10 single point of the closed cell, in VASP, 2 runs (14 atoms): 697 to 1,042 s each on 16 vCPUs (AMD EPYC).", "r²SCAN+rVV10 single point of a slab, in VASP, 4 runs (14 atoms): 499 to 929 s each on 16 vCPUs (AMD EPYC).", "r²SCAN+rVV10 single point of a partly opened cut, in VASP, 2 runs (14 atoms): 1,044 to 1,261 s each on 16 vCPUs (AMD EPYC).", "r²SCAN relaxation of the crystal with its guest, in VASP, 2 runs (14 atoms): 502 to 991 s each on 16 vCPUs (AMD EPYC)."]}